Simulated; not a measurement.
{"series": "Adsorption of the compounds MH4 on hydroxylated wurtzite ZnO(0001), with 5.6 bridging OH per nm²", "what_changes": "the central atom M", "about": "These values are gathered from the members' own records, and the series may have further members that aren't given here. A pair of members is compared in the methods that have both. The methods disagree on it if two put it in opposite orders, each by more than any stated margin, and it's otherwise too close to tell if one is within that margin. Signs are counted likewise. A percentage is null where the mean size is within the margin. Agreement between methods doesn't show that they're right.", "quantities": [{"quantity": "adsorption energy, in eV", "methods_and_checks": ["Plane-wave PAW DFT, with one adsorbate in a periodic slab's cell. A learned potential proposed the poses, r²SCAN+rVV10 relaxed the best, and the other functionals took its lowest structure, which they relaxed again on metals and left as it was elsewhere, so another form may be lower in them. Each value is for the lowest structure found in which the adsorbate stays whole, counted from the clean slab and the free adsorbate, and is negative for binding. A member that reacted in every start, or in effect in its lowest structure, is missing. Reactions weren't searched for and no barrier was calculated, so a member with no remark on a lower product may be only metastable too. Members can also differ in their cell, as each one's coverage shows, and unlike surfaces in their slab's thickness and in how fully they're ended."], "members": [{"member": "CH4", "note": "0.9 per nm²; no bond to the surface; its class is unchecked against measurements", "r²SCAN+rVV10": -0.24, "rev-vdW-DF2": -0.14, "RPBE-D3": -0.27, "HSE06-D3": -0.23, "ωB97M-V": -0.24}, {"member": "SiH4", "note": "0.9 per nm²; Si bonded to the surface's O at 1.69 Å, with 3 Zn–O bonds of the slab opened; the search also met a lower product of a reaction, at -1.35 eV in r²SCAN+rVV10; its class is unchecked against measurements", "r²SCAN+rVV10": -0.86, "rev-vdW-DF2": -0.65, "RPBE-D3": -0.76, "HSE06-D3": -0.94, "ωB97M-V": -0.63}, {"member": "GeH4", "note": "0.9 per nm²; no bond to the surface; its class is unchecked against measurements", "r²SCAN+rVV10": -0.39, "rev-vdW-DF2": -0.26, "RPBE-D3": -0.44, "HSE06-D3": -0.41, "ωB97M-V": -0.4}], "agreement": {"margin": 0.05, "all methods": {"on_each_member's_sign": {"agree": 3, "disagree": 0}, "on_each_pair's_order": {"agree": 3, "disagree": 0}}, "rev-vdW-DF2 against r²SCAN+rVV10": {"on_each_member's_sign": {"agree": 3, "disagree": 0}, "on_each_pair's_order": {"agree": 3, "disagree": 0}, "mean_difference": 0.147, "mean_absolute_difference_as_percent_of_the_mean_size": 29.5, "mean_absolute_difference_in_changes_between_members_as_percent_of_their_mean_size": 17.7}, "RPBE-D3 against r²SCAN+rVV10": {"on_each_member's_sign": {"agree": 3, "disagree": 0}, "on_each_pair's_order": {"agree": 3, "disagree": 0}, "mean_difference": 0.00667, "mean_absolute_difference_as_percent_of_the_mean_size": 12.1, "mean_absolute_difference_in_changes_between_members_as_percent_of_their_mean_size": 24.2}, "HSE06-D3 against r²SCAN+rVV10": {"on_each_member's_sign": {"agree": 3, "disagree": 0}, "on_each_pair's_order": {"agree": 3, "disagree": 0}, "mean_difference": -0.03, "mean_absolute_difference_as_percent_of_the_mean_size": 7.4, "mean_absolute_difference_in_changes_between_members_as_percent_of_their_mean_size": 14.5}, "ωB97M-V against r²SCAN+rVV10": {"on_each_member's_sign": {"agree": 3, "disagree": 0}, "on_each_pair's_order": {"agree": 3, "disagree": 0}, "mean_difference": 0.0733, "mean_absolute_difference_as_percent_of_the_mean_size": 16.1, "mean_absolute_difference_in_changes_between_members_as_percent_of_their_mean_size": 38.7}}}]}